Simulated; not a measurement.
{"material": "amorphous Si₆₃Al₂₉Mg₈ oxide", "family": "silicate, aluminate and oxynitride glasses", "design": {"Al": 29, "Mg": 8, "Sr": 0, "La": 0, "Y": 0, "Sc": 0, "Ta": 0, "Ti": 0, "nitrogen": 0}, "nominal_atomic_percent": {"Si": 22.7, "Al": 10.45, "Mg": 2.88, "O": 63.96}, "method": "One small cell of this glass, which a learned potential quenched from the melt. r²SCAN in the DFT code relaxed the atoms without spin, in a cell whose volume the potential had set, and HSE06 was run on the result. A gap lies between a cell's highest filled and lowest empty levels at Γ, so tail and defect states count. The formation energy is from the elements' crystals and O₂ and N₂ molecules, with no correction. The quench is many orders of magnitude faster than any real melt's, and the glass has no hydrogen or pores, so a deposited film may be denser or lighter. This composition may crystallise or unmix when it is really melted.", "check_against_measurements": "None of these values has been checked against measurements.", "atoms_in_the_cell": {"Al": 8, "Mg": 2, "O": 50, "Si": 18}, "shows_crystalline_order": false, "formation_energy_ev_per_atom": -2.953, "r2scan_gap_ev": 5.128, "hse06_gap_ev": 6.26, "relaxation": {"converged": true, "steps": 6, "energy_change_ev": -0.072, "largest_force_left_ev_per_angstrom": 0.043}, "structure_from_the_learned_potential": {"cubic_cell_side_angstrom": 10.301, "positions_angstrom": {"Al": [[5.838, 3.089, 9.137], [1.94, 1.043, 5.049], [8.613, 10.239, 8.27], [6.38, 3.501, 2.041], [1.914, 4.464, 1.798], [4.248, 5.023, 0.363], [3.713, 10.292, 1.42], [9.563, 2.599, 6.417]], "Mg": [[7.129, 8.211, 7.766], [9.292, 1.796, 1.015]], "O": [[4.706, 5.879, 4.765], [0.887, 2.634, 5.486], [0.159, 8.041, 2.55], [2.018, 4.127, 3.516], [4.898, 9.941, 3.119], [2.174, 9.6, 1.836], [0.503, 6.337, 8.121], [5.446, 7.13, 7.162], [7.274, 8.649, 2.481], [1.117, 5.356, 5.708], [9.722, 7.358, 0.029], [6.639, 4.16, 8.053], [6.654, 1.617, 9.497], [8.121, 2.117, 5.654], [3.364, 1.525, 4.187], [7.952, 0.12, 4.086], [7.507, 0.594, 1.317], [8.16, 6.336, 8.316], [3.217, 1.493, 0.724], [1.368, 6.041, 1.32], [2.758, 3.996, 0.235], [5.766, 0.945, 5.219], [0.291, 3.473, 1.555], [9.227, 8.566, 8.013], [1.601, 7.979, 6.471], [4.158, 2.758, 8.79], [4.45, 6.331, 9.559], [6.251, 5.001, 2.886], [8.139, 3.241, 1.951], [3.53, 8.487, 8.136], [5.666, 3.934, 0.433], [3.793, 5.235, 2.072], [5.573, 2.188, 2.84], [2.536, 0.171, 6.434], [7.269, 9.482, 9.304], [5.132, 9.917, 0.484], [7.201, 5.764, 5.987], [7.55, 10.079, 6.787], [1.011, 10.207, 4.125], [3.036, 5.994, 7.368], [9.133, 4.146, 7.093], [1.379, 9.789, 8.599], [6.168, 8.042, 4.83], [9.611, 0.736, 9.688], [9.725, 0.065, 2.142], [4.971, 7.383, 2.62], [9.156, 5.766, 2.005], [9.73, 4.176, 4.004], [1.564, 2.148, 9.052], [9.954, 1.139, 7.387]], "Si": [[5.873, 6.619, 5.626], [4.084, 6.96, 8.141], [1.536, 6.392, 6.869], [0.936, 4.12, 4.668], [7.358, 0.739, 5.486], [9.382, 4.213, 2.405], [9.555, 7.164, 8.737], [4.902, 5.816, 3.111], [7.801, 4.993, 7.351], [5.85, 8.539, 3.283], [8.15, 10.024, 2.551], [0.819, 9.54, 2.69], [6.525, 0.222, 10.3], [2.969, 2.51, 9.828], [2.275, 9.201, 7.355], [0.619, 0.903, 8.716], [10.296, 6.826, 1.469], [4.887, 1.204, 3.892]]}}, "structure_relaxed_by_dft": {"cubic_cell_side_angstrom": 10.301, "positions_angstrom": {"Al": [[5.831, 3.094, 9.14], [1.963, 1.027, 5.03], [8.612, 10.248, 8.289], [6.375, 3.491, 2.055], [1.92, 4.462, 1.805], [4.255, 5.037, 0.368], [3.647, 0.015, 1.363], [9.581, 2.593, 6.388]], "Mg": [[7.132, 8.223, 7.765], [9.32, 1.794, 1.039]], "O": [[4.697, 5.894, 4.772], [0.902, 2.638, 5.473], [0.142, 8.018, 2.573], [2.041, 4.105, 3.524], [4.97, 9.906, 3.173], [2.151, 9.587, 1.843], [0.503, 6.352, 8.119], [5.45, 7.129, 7.158], [7.31, 8.605, 2.461], [1.127, 5.377, 5.694], [9.739, 7.363, 0.032], [6.65, 4.149, 8.058], [6.659, 1.624, 9.499], [8.141, 2.119, 5.616], [3.36, 1.458, 4.098], [7.872, 0.108, 4.075], [7.49, 0.59, 1.325], [8.17, 6.33, 8.311], [3.141, 1.51, 0.687], [1.354, 6.039, 1.349], [2.762, 4.016, 0.232], [5.75, 1.012, 5.266], [0.293, 3.46, 1.578], [9.218, 8.57, 8.023], [1.594, 8.003, 6.483], [4.159, 2.77, 8.772], [4.465, 6.338, 9.544], [6.24, 4.979, 2.927], [8.14, 3.228, 1.969], [3.536, 8.502, 8.13], [5.655, 3.929, 0.443], [3.797, 5.246, 2.076], [5.564, 2.158, 2.817], [2.545, 0.197, 6.44], [7.256, 9.488, 9.313], [5.094, 9.957, 0.478], [7.2, 5.731, 5.989], [7.544, 10.109, 6.801], [0.99, 10.19, 4.147], [3.024, 6.011, 7.37], [9.147, 4.123, 7.098], [1.399, 9.817, 8.609], [6.231, 8.002, 4.833], [9.636, 0.748, 9.69], [9.707, 0.046, 2.158], [5.008, 7.366, 2.625], [9.14, 5.747, 1.984], [9.746, 4.191, 4.006], [1.552, 2.198, 9.006], [9.949, 1.137, 7.381]], "Si": [[5.881, 6.598, 5.629], [4.079, 6.969, 8.133], [1.528, 6.412, 6.862], [0.952, 4.129, 4.659], [7.343, 0.759, 5.489], [9.379, 4.206, 2.409], [9.559, 7.166, 8.743], [4.899, 5.811, 3.124], [7.812, 4.979, 7.355], [5.9, 8.514, 3.293], [8.131, 10.007, 2.548], [0.798, 9.511, 2.714], [6.506, 0.233, 0.002], [2.953, 2.546, 9.792], [2.278, 9.224, 7.352], [0.629, 0.931, 8.703], [10.28, 6.81, 1.477], [4.911, 1.172, 3.893]]}}, "run_times": ["a learned potential's quench at 7 K/ps in LAMMPS, 4 melts to a run, 4 runs (400 to 402 atoms): 2,722 to 4,129 s each on 4 vCPUs (AMD EPYC, Intel Xeon).", "a learned potential's quench of 6 small cells in LAMMPS (78 atoms): 237 s on 4 vCPUs (AMD EPYC).", "r²SCAN relaxation, 6 runs (78 to 80 atoms): 17 to 96 s each on 16 vCPUs (AMD EPYC, Intel Xeon).", "r²SCAN single point, 6 runs (78 to 80 atoms): 8 to 22 s each on 16 vCPUs (Intel Xeon).", "HSE06 single point, 6 runs (78 to 80 atoms): 12 to 68 s each on 16 vCPUs (AMD EPYC, Intel Xeon)."]}